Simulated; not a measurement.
{"step": "OH* → H* + O*", "face": "ε-TaN(10-11)", "method": "r²SCAN+rVV10 single points in two plane-wave PAW programs, our DFT code and VASP 6.6.1 (at 600 eV, mostly on its GW or hard potentials, with real-space projectors and from a rough start in RPBE), on a saddle and the minima on its two sides, as rev-vdW-DF2 made them from a learned potential's path. They share the slab of 96 atoms, the k-mesh and the smearing. Both values are without spin, so that they can be compared. rev-vdW-DF2 found no moment at the saddle, though r²SCAN may have a lower, magnetic state. The minima needn't be the lowest states of the reactants and products, and a star marks what is adsorbed. This tests the programs, and says nothing of the functional's own error.", "bonded": {"before": "O to 2 Ta", "top": "O to 2 Ta; H to 1 N and 1 Ta", "after": "O to 2 Ta; H to 1 N"}, "top_above_the_minimum_before_it_eV": {"our DFT code": 0.747, "VASP": 0.738, "difference": "0.009 eV, 1.2% of their mean size"}, "top_above_the_minimum_after_it_eV": {"our DFT code": 0.836, "VASP": 0.83, "difference": "0.006 eV, 0.7% of their mean size"}, "run_times": ["r²SCAN+rVV10 single point on a slab in our DFT code, with a search for lower electronic states, 3 runs (98 atoms): 336 to 540 s each on 16 vCPUs (Intel Xeon)."]}